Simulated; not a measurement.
{"formula": "Rb2AgPSe4", "space_group": "P-1", "property": "band gap", "method": {"name": "HSE06, without phonons or spin–orbit coupling, but for the values that name the coupling", "program": "dft", "known_error": "In our tests on 80 compounds of Cu or Ag, HSE06 missed the measured gap by 0.35 eV on average, and was usually too narrow."}, "notes": ["Coordinates of k are in the reciprocal axes of the conventional cell."], "structure": {"cell": {"a": 6.899, "b": 7.135, "c": 11.286, "alpha": 94.96, "beta": 107.94, "gamma": 111.48}, "sites": [["Rb", "2i", 0.0597, 0.0152, 0.3074], ["Rb", "2i", 0.3561, 0.731, 0.1049], ["Ag", "2i", 0.2894, 0.583, 0.416], ["P", "2i", 0.367, 0.6513, 0.7341], ["Se", "2i", 0.0661, 0.574, 0.7878], ["Se", "2i", 0.3343, 0.362, 0.6208], ["Se", "2i", 0.3294, 0.2194, 0.0924], ["Se", "2i", 0.3785, 0.8806, 0.6126]], "relaxed_in": "r²SCAN+rVV10", "starting_structure": "a guess, made by putting other elements into another crystal's structure, and relaxing or resizing it with learned potentials"}, "values": {"band_gap_eV": 2.34, "gap_type": "indirect", "valence_top_at": "zone-boundary point k = (0, 0, 0.5)", "conduction_bottom_at": "Γ", "least_direct_gap_eV": 2.41, "least_direct_gap_at": "Γ", "band_gap_with_spin_orbit_eV": 2.33}, "ground_state": {"method": "r²SCAN+rVV10", "program": "dft", "energy_above_hull_meV_per_atom": 2, "band_gap_eV": 1.71, "magnetic_order": "none"}, "notes_on_the_results": {"notes": ["The gap with spin–orbit coupling is HSE06's, less the 0.01 eV that the coupling takes from the gap in r²SCAN on this structure."]}, "run_times": {"this_property": ["HSE06 single point with band energies (16 atoms, 24 k-points, bands at 4 k-points): 49 s on 32 vCPUs (Intel Xeon).", "r²SCAN single point (16 atoms, 24 k-points): 72 s on 4 vCPUs (Intel Xeon).", "r²SCAN single point (16 atoms, 90 k-points): 19 s on 16 vCPUs (Intel Xeon).", "r²SCAN single point with band energies, 2 runs (16 atoms, 24 k-points): 9 s (bands at 22 k-points) and 20 s (bands at 91 k-points) on 16 vCPUs (Intel Xeon).", "r²SCAN+SOC single point with band energies (16 atoms, 24 k-points, with a search for the band edges over many further k-points): 35 s on 16 vCPUs (Intel Xeon).", "Together these used 53 vCPU-minutes.", "Of these, the runs added for a study of the band edges with spin–orbit coupling (methods run: r²SCAN, r²SCAN+SOC) used 27 vCPU-minutes.", "A calculation may also rest on runs that weren't added for it."]}}